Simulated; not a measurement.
{"material": "P6₃/mcm Zr₅Si₃(10-10) on Fm-3m NaBr(100)", "family": "metals on semiconductors and insulators", "design": {"substrate": "NaBr", "film": "Zr5Si3", "fit": 1}, "method": "One abrupt interface between two stoichiometric slabs in vacuum, at 0 K, with the film strained to the substrate. Indices are on the axes of each space group's standard setting. Each crystal was relaxed beforehand in r²SCAN+rVV10 in VASP. The learned potential PET-MAD ranked its faces and endings, and with D3 chose the arrangement, and but for magnetic metals and some other magnets set the film's thinning and inner displacements and each slab's far face, which DFT holds as they are. r²SCAN+rVV10 in our DFT code (PAW, 480 eV, dipole correction) relaxed up to 6 Å on each side of the interface, and the same atoms of each slab alone, for up to three pairs of endings. The values are those of the pair with the highest work of separation less the cost of its two cuts, which is the potential's less what the bare slabs gain in DFT. Band edges are those of the unstrained bulk crystals in HSE06, plus any spin–orbit shift from r²SCAN in VASP, lined up by the atoms' potentials in each slab's middle, and followed to the interface along any field there.", "check_against_measurements": {"summary": "The barriers were compared with published measurements on 249 pairs, whatever face was measured and with a pair's two barriers related by its measured gap, and were 0.45 eV off for electrons and 0.53 for holes (root mean square), with the largest misses on wide gaps. Their differences between two substrates under one metal beat predicting none, though for electrons only narrowly without the gaps of over 5 eV, but those between two metals on one substrate didn't: they were 0.44 eV off against 0.38, though 70% of those measured at 0.2 eV or more had the right sign. The works were compared with those of 62 pairs, mostly from liquid drops on ceramics or glass and then raised by 28% (the median by which the solid metals' calculated surface energies exceed their liquids' measured surface tensions), and were 0.76 J/m² too high on average, most of all on nitrides, SiC and diamond, and their differences were worse than predicting none (1.04 against 0.54 J/m²). The dipole is unchecked. Where two metals' barriers were calculated to differ by 0.65 eV or more, the measured difference was typically a third of that, so a ranking of metals is the calculation's, and may not hold in real contacts. The 25 electron barriers that were calculated at 0.6 eV or less, with 1.5 eV or more for holes, were 0.5 eV too low on average. About a fifth of the library was added after this comparison: most of its magnets, ordered alloys and semimetals, every crystal of over 24 atoms, and those with Pr, Nd or a noble gas. Eleven electron barriers with those metals, seven of them Cr's, were then 0.77 eV off, or 0.43 without Cr on BN, which was 2.2 eV too low. Three more were stopped unfinished.", "properties": {"electron barrier": {"bar": "missed, with an error in a change of substrate of 0.63 eV, against a bar of 0.40 and 1.31 for predicting no change", "least_change_taken_as_resolved": "0.65 eV"}, "hole barrier": {"bar": "missed, with an error in a change of substrate of 0.80 eV, against a bar of 0.40 and 1.71 for predicting no change", "least_change_taken_as_resolved": "0.8 eV"}}, "failed": {"a barrier's change between two metals on one substrate": "an error of 0.44 eV, against a bar of 0.40 and 0.38 for predicting no change", "work of separation": "an error in a change of 1.04 J/m², against a bar of 0.45 and 0.54 for predicting no change"}}, "known_limit": "Against measurements of liquid metals on crystals with a gap, this method's works of separation did worse than predicting no change. They are those of ideal, clean faces, and can be many times the measured ones, above all on diamond, SiC and nitrides. Our DFT code often warns that a k-mesh, which is shifted off Γ, lacks the crystal's symmetry. For 107 bulk crystals with that warning, the HSE06 gaps were within 0.1 eV of VASP's. Its effect on the slabs is untested.", "warnings": ["Nothing tests how far the two crystals would react in time, or whether this interface could be grown. Other faces, endings or oxygen contents can give very different values."], "caution": "Some of these results are doubtful; see the notes after them.", "substrate": {"formula": "NaBr", "space_group": "Fm-3m", "lattice_lengths_A": [5.89, 5.89, 5.89], "face": "(100)", "cells_in_the_ending": 1, "outer_planes_before_relaxing": "NaBr, NaBr at 2.9 Å", "on_the_relaxed_bare_face": "each element's outermost atom lies at a depth of 0.0 Å for Br and 0.1 Å for Na", "hse06_gap_eV": 5.34, "r2scan_rvv10_gap_without_spin_orbit_coupling_eV": 5.01, "spin_orbit_coupling_included": true, "bare_ionisation_energy_eV": 6.88, "bare_electron_affinity_eV": 1.54}, "film": {"formula": "Zr5Si3", "space_group": "P6_3/mcm", "lattice_lengths_A": [7.985, 7.985, 5.552], "face": "(10-10)", "cells_in_the_ending": 1, "outer_planes_before_relaxing": "Zr₂, Zr₂ at 0.5 Å, Si₂ at 0.9 Å, Si₂ at 2.5 Å", "on_the_relaxed_bare_face": "each element's outermost atom lies at a depth of 0.0 Å for Zr and 0.4 Å for Si", "note": "The lattice lengths are the unstrained crystal's, and the bare levels the strained film's.", "bare_work_function_eV": 3.54}, "fit": "3 cells of Zr₅Si₃(10-10) on 8 of NaBr(100), with [1-210] along [011], in 138.8 Å² and 208 atoms; the film is strained by +4.3% and +0.0% in the plane and −1.3% along its normal", "values": {"electron_barrier_eV": 0.07, "hole_barrier_eV": 5.27, "work_of_separation_J_per_m2": 0.63, "shortest_distance_across_A": 2.9, "interface_dipole_eV": 1.93}, "standard_errors": {"electron_barrier_eV": 0.2, "hole_barrier_eV": 0.2, "interface_dipole_eV": 0.2}, "definitions": {"electron_barrier_eV": "The substrate's conduction edge less the Fermi level.", "hole_barrier_eV": "The Fermi level less the substrate's valence edge.", "work_of_separation_J_per_m2": "The energy to part the interface into two relaxed slabs, with the film still strained.", "shortest_distance_across_A": "The shortest distance between an atom of the substrate and one of the film.", "interface_dipole_eV": "How far joining raises the film's levels against the substrate's, from where a common vacuum level puts them.", "standard_errors": "Rough allowances for tied endings, a field in a slab, charge in r²SCAN's bands or a semimetal's gap on the k-mesh. They aren't statistical, and leave out the method's own error."}, "search": ["the learned potential PET-MAD, with D3's dispersion, relaxed 30 placings of 3 pairs of endings, and has a work of separation of 1.00 J/m² for this one", "NaBr ends, before relaxing and in one cell of its face, in NaBr, NaBr at 2.9 Å", "Zr₅Si₃ ends, before relaxing and in one cell of its face, in Zr₂, Zr₂ at 0.5 Å, Si₂ at 0.9 Å, Si₂ at 2.5 Å"], "other_endings": ["in the same DFT with Zr₅Si₃ ending in Si₂, Zr₂ at 0.4 Å, Zr₂ at 0.9 Å, Zr₂Si₂ at 2.7 Å, which ranks 0.03 J/m² behind: electron barrier 1.54 eV, hole barrier 3.80 eV, dipole +1.36 eV and work of separation 0.57 J/m², with a bare work function of 4.44 eV for Zr₅Si₃ and Zr–Br nearest across (its joined cell's furthest atom, of Br, moved 0.55 Å)", "in the same DFT with Zr₅Si₃ ending in Zr₂Si₂, Zr₂ at 1.8 Å, Zr₂ at 2.3 Å, Si₂ at 2.7 Å, which ranks 0.04 J/m² behind: electron barrier 1.41 eV, hole barrier 3.92 eV, dipole +0.74 eV and work of separation 0.61 J/m², with a bare work function of 3.70 eV for Zr₅Si₃ and Zr–Br nearest across (its joined cell's furthest atom, of Na, moved 0.42 Å)"], "bonding": "shortest distance across 2.90 Å (Zr–Br, the film's atom first); contacts within 1.17 times their covalent radii and 0.7 Å of both atoms' shortest: Zr–Br 14.4 per nm² at 2.90–3.17 Å, Si–Na 4.3 per nm² at 3.00–3.05 Å, Zr–Na 7.2 per nm² at 3.14–3.51 Å", "structure": {"cell_A": [[8.33, 0.0, 0.0], [0.0, 16.66, 0.0], [0.0, 0.0, 46.08]], "symbols": "Na Br Na Br Na Br Na Br Na Br Na Br Na Br Na Br Na Br Na Br Na Br Na Br Na Br Na Br Na Br Na Br Na Br Na Br Na Br Na Br Na Br Na Br Na Br Na Br Na Br Na Br Na Br Na Br Na Br Na Br Na Br Na Br Na Br Na Br Na Br Na Br Na Br Na Br Na Br Na Br Na Br Na Br Na Br Na Br Na Br Na Br Na Br Na Br Na Br Na Br Na Br Na Br Na Br Na Br Na Br Na Br Zr Zr Si Si Zr Zr Zr Zr Si Si Si Si Zr Zr Zr Zr Zr Zr Si Si Zr Zr Zr Zr Si Si Si Si Zr Zr Zr Zr Zr Zr Si Si Zr Zr Zr Zr Si Si Si Si Zr Zr Zr Zr Zr Zr Si Si Zr Zr Zr Zr Si Si Si Si Zr Zr Zr Zr Zr Zr Si Si Zr Zr Zr Zr Si Si Si Si Zr Zr Zr Zr Zr Zr Si Si Zr Zr Zr Zr Si Si Si Si Zr Zr Zr Zr", "substrate_atoms": 112, "positions_from_the_learned_potential_A": [[0.0, 16.66, 7.24], [2.08, 2.08, 7.11], [2.09, 2.08, 10.1], [8.33, 16.66, 10.14], [0.0, 0.0, 13.07], [2.08, 2.08, 13.07], [2.08, 2.08, 16.02], [0.0, 0.0, 16.02], [0.0, 0.0, 18.96], [2.08, 2.08, 18.96], [2.13, 2.15, 21.73], [0.08, 16.66, 21.95], [0.79, 0.0, 24.67], [2.84, 2.55, 25.3], [0.0, 4.16, 7.24], [2.08, 6.24, 7.11], [2.09, 6.25, 10.1], [8.33, 4.16, 10.14], [0.0, 4.16, 13.07], [2.08, 6.25, 13.07], [2.08, 6.25, 16.02], [0.0, 4.16, 16.02], [0.0, 4.16, 18.96], [2.08, 6.25, 18.96], [2.03, 6.17, 21.73], [8.32, 4.1, 22.07], [0.03, 3.38, 24.9], [1.35, 5.78, 25.29], [0.0, 8.33, 7.24], [2.08, 10.41, 7.11], [2.09, 10.41, 10.1], [8.33, 8.33, 10.14], [0.0, 8.33, 13.07], [2.08, 10.41, 13.07], [2.08, 10.41, 16.02], [0.0, 8.33, 16.02], [0.0, 8.33, 18.96], [2.08, 10.41, 18.96], [2.02, 10.48, 21.72], [0.11, 8.33, 22.08], [0.05, 8.32, 25.03], [1.35, 10.87, 25.29], [0.0, 12.49, 7.24], [2.08, 14.57, 7.11], [2.09, 14.58, 10.1], [8.33, 12.49, 10.14], [0.0, 12.49, 13.07], [2.08, 14.58, 13.07], [2.08, 14.58, 16.02], [0.0, 12.49, 16.02], [0.0, 12.49, 18.96], [2.08, 14.58, 18.96], [2.13, 14.51, 21.73], [8.32, 12.55, 22.07], [0.03, 13.28, 24.91], [2.83, 14.11, 25.29], [4.17, 16.66, 7.24], [6.25, 2.08, 7.11], [6.26, 2.08, 10.1], [4.16, 16.66, 10.14], [4.16, 0.0, 13.07], [6.25, 2.08, 13.07], [6.25, 2.08, 16.02], [4.16, 0.0, 16.02], [4.16, 0.0, 18.96], [6.25, 2.08, 18.96], [6.2, 2.04, 21.82], [4.05, 16.66, 22.08], [4.13, 16.65, 25.04], [6.3, 1.71, 24.81], [4.17, 4.16, 7.24], [6.25, 6.24, 7.11], [6.26, 6.25, 10.1], [4.16, 4.16, 10.14], [4.16, 4.16, 13.07], [6.25, 6.25, 13.07], [6.25, 6.25, 16.02], [4.16, 4.16, 16.02], [4.16, 4.16, 18.96], [6.25, 6.25, 18.96], [6.28, 6.29, 21.82], [4.17, 4.23, 22.07], [4.14, 4.96, 24.91], [6.21, 6.61, 24.81], [4.17, 8.33, 7.24], [6.25, 10.41, 7.11], [6.26, 10.41, 10.1], [4.16, 8.33, 10.14], [4.16, 8.33, 13.07], [6.25, 10.41, 13.07], [6.25, 10.41, 16.02], [4.16, 8.33, 16.02], [4.16, 8.33, 18.96], [6.25, 10.41, 18.96], [6.29, 10.37, 21.82], [4.08, 8.33, 21.96], [3.37, 8.35, 24.67], [6.21, 10.05, 24.81], [4.17, 12.49, 7.24], [6.25, 14.57, 7.11], [6.26, 14.58, 10.1], [4.16, 12.49, 10.14], [4.16, 12.49, 13.07], [6.25, 14.58, 13.07], [6.25, 14.58, 16.02], [4.16, 12.49, 16.02], [4.16, 12.49, 18.96], [6.25, 14.58, 18.96], [6.2, 14.61, 21.82], [4.17, 12.43, 22.06], [4.16, 11.72, 24.9], [6.29, 14.94, 24.81], [0.39, 8.33, 38.97], [3.79, 5.55, 38.96], [3.11, 8.32, 38.93], [1.06, 5.55, 38.93], [5.2, 8.32, 37.29], [7.31, 5.55, 37.29], [2.09, 4.16, 36.69], [2.09, 6.94, 36.69], [4.64, 5.55, 36.42], [7.87, 8.33, 36.42], [3.73, 8.33, 34.85], [0.45, 5.55, 34.85], [6.26, 4.16, 34.51], [6.26, 6.94, 34.51], [3.14, 5.55, 33.92], [1.04, 8.33, 33.92], [4.26, 8.33, 32.21], [8.25, 5.55, 32.21], [7.2, 8.33, 32.21], [5.3, 5.55, 32.21], [1.07, 8.33, 30.51], [3.15, 5.54, 30.47], [6.25, 4.16, 29.93], [6.27, 6.93, 29.9], [0.5, 5.55, 29.56], [3.74, 8.33, 29.58], [7.95, 8.32, 28.01], [4.63, 5.49, 27.96], [2.09, 4.16, 27.7], [2.17, 6.98, 27.75], [7.31, 5.58, 27.25], [5.27, 8.32, 27.21], [0.39, 13.88, 38.97], [3.79, 11.1, 38.96], [3.11, 13.88, 38.93], [1.06, 11.11, 38.93], [5.2, 13.88, 37.29], [7.31, 11.1, 37.29], [2.09, 9.71, 36.69], [2.09, 12.49, 36.69], [4.64, 11.1, 36.42], [7.87, 13.88, 36.42], [3.73, 13.88, 34.85], [0.45, 11.1, 34.85], [6.26, 9.71, 34.51], [6.26, 12.49, 34.51], [3.14, 11.1, 33.92], [1.04, 13.88, 33.92], [4.26, 13.88, 32.21], [8.25, 11.1, 32.21], [7.2, 13.88, 32.21], [5.3, 11.1, 32.21], [1.02, 13.87, 30.47], [3.15, 11.11, 30.47], [6.27, 9.72, 29.9], [6.25, 12.49, 29.93], [0.5, 11.1, 29.56], [3.68, 13.88, 29.56], [7.88, 13.82, 27.96], [4.63, 11.16, 27.96], [2.17, 9.67, 27.75], [2.09, 12.49, 27.7], [7.31, 11.07, 27.25], [5.2, 13.91, 27.25], [0.39, 2.78, 38.97], [3.79, 16.66, 38.96], [3.11, 2.77, 38.93], [1.06, 16.66, 38.93], [5.2, 2.77, 37.29], [7.31, 16.66, 37.29], [2.09, 15.27, 36.69], [2.09, 1.38, 36.69], [4.64, 16.65, 36.42], [7.87, 2.77, 36.42], [3.73, 2.77, 34.85], [0.45, 16.66, 34.85], [6.26, 15.27, 34.51], [6.26, 1.39, 34.51], [3.14, 16.66, 33.92], [1.04, 2.77, 33.92], [4.26, 2.77, 32.21], [8.25, 16.65, 32.21], [7.2, 2.77, 32.21], [5.3, 16.66, 32.21], [1.02, 2.78, 30.47], [3.11, 16.65, 30.51], [6.24, 15.26, 29.9], [6.24, 1.39, 29.9], [0.44, 16.66, 29.58], [3.68, 2.77, 29.56], [7.88, 2.83, 27.96], [4.56, 16.66, 28.01], [2.0, 15.31, 27.74], [2.01, 1.35, 27.74], [7.24, 16.65, 27.21], [5.2, 2.74, 27.25]], "relaxed_positions_A": [[0.0, 16.66, 7.24], [2.08, 2.08, 7.11], [2.09, 2.08, 10.1], [8.33, 16.66, 10.14], [0.0, 0.0, 13.07], [2.08, 2.08, 13.07], [2.08, 2.08, 16.02], [0.0, 0.0, 16.02], [0.0, 0.0, 18.96], [2.08, 2.08, 18.96], [2.16, 2.15, 21.87], [0.09, 16.66, 21.86], [0.72, -0.01, 24.63], [2.83, 2.54, 25.23], [0.0, 4.16, 7.24], [2.08, 6.24, 7.11], [2.09, 6.25, 10.1], [8.33, 4.16, 10.14], [0.0, 4.16, 13.07], [2.08, 6.25, 13.07], [2.08, 6.25, 16.02], [0.0, 4.16, 16.02], [0.0, 4.16, 18.96], [2.08, 6.25, 18.96], [2.0, 6.17, 21.88], [8.32, 4.08, 21.98], [0.04, 3.32, 25.01], [1.34, 5.78, 25.23], [0.0, 8.33, 7.24], [2.08, 10.41, 7.11], [2.09, 10.41, 10.1], [8.33, 8.33, 10.14], [0.0, 8.33, 13.07], [2.08, 10.41, 13.07], [2.08, 10.41, 16.02], [0.0, 8.33, 16.02], [0.0, 8.33, 18.96], [2.08, 10.41, 18.96], [2.0, 10.48, 21.88], [0.08, 8.33, 21.93], [0.09, 8.32, 25.09], [1.35, 10.87, 25.22], [0.0, 12.49, 7.24], [2.08, 14.57, 7.11], [2.09, 14.58, 10.1], [8.33, 12.49, 10.14], [0.0, 12.49, 13.07], [2.08, 14.58, 13.07], [2.08, 14.58, 16.02], [0.0, 12.49, 16.02], [0.0, 12.49, 18.96], [2.08, 14.58, 18.96], [2.16, 14.5, 21.87], [8.32, 12.57, 21.97], [0.04, 13.32, 25.01], [2.83, 14.11, 25.23], [4.17, 16.66, 7.24], [6.25, 2.08, 7.11], [6.26, 2.08, 10.1], [4.16, 16.66, 10.14], [4.16, 0.0, 13.07], [6.25, 2.08, 13.07], [6.25, 2.08, 16.02], [4.16, 0.0, 16.02], [4.16, 0.0, 18.96], [6.25, 2.08, 18.96], [6.2, 2.05, 21.92], [4.09, 16.66, 21.93], [4.08, 16.65, 25.09], [6.28, 1.7, 24.76], [4.17, 4.16, 7.24], [6.25, 6.24, 7.11], [6.26, 6.25, 10.1], [4.16, 4.16, 10.14], [4.16, 4.16, 13.07], [6.25, 6.25, 13.07], [6.25, 6.25, 16.02], [4.16, 4.16, 16.02], [4.16, 4.16, 18.96], [6.25, 6.25, 18.96], [6.29, 6.28, 21.92], [4.18, 4.24, 21.98], [4.13, 5.0, 25.01], [6.22, 6.62, 24.76], [4.17, 8.33, 7.24], [6.25, 10.41, 7.11], [6.26, 10.41, 10.1], [4.16, 8.33, 10.14], [4.16, 8.33, 13.07], [6.25, 10.41, 13.07], [6.25, 10.41, 16.02], [4.16, 8.33, 16.02], [4.16, 8.33, 18.96], [6.25, 10.41, 18.96], [6.29, 10.38, 21.92], [4.07, 8.33, 21.86], [3.45, 8.33, 24.63], [6.22, 10.03, 24.76], [4.17, 12.49, 7.24], [6.25, 14.57, 7.11], [6.26, 14.58, 10.1], [4.16, 12.49, 10.14], [4.16, 12.49, 13.07], [6.25, 14.58, 13.07], [6.25, 14.58, 16.02], [4.16, 12.49, 16.02], [4.16, 12.49, 18.96], [6.25, 14.58, 18.96], [6.2, 14.61, 21.92], [4.18, 12.41, 21.97], [4.14, 11.66, 25.01], [6.28, 14.95, 24.76], [0.38, 8.33, 38.99], [3.79, 5.55, 38.99], [3.1, 8.32, 38.95], [1.06, 5.55, 38.96], [5.19, 8.32, 37.32], [7.31, 5.55, 37.31], [2.09, 4.16, 36.72], [2.09, 6.93, 36.71], [4.63, 5.55, 36.44], [7.87, 8.33, 36.44], [3.72, 8.33, 34.87], [0.45, 5.55, 34.87], [6.25, 4.16, 34.53], [6.25, 6.94, 34.53], [3.14, 5.55, 33.95], [1.04, 8.32, 33.94], [4.25, 8.32, 32.23], [8.25, 5.54, 32.23], [7.2, 8.33, 32.23], [5.3, 5.55, 32.23], [1.05, 8.32, 30.52], [3.15, 5.53, 30.49], [6.25, 4.16, 29.93], [6.26, 6.94, 29.92], [0.49, 5.56, 29.58], [3.72, 8.32, 29.62], [7.92, 8.32, 28.05], [4.61, 5.51, 27.98], [2.09, 4.16, 27.73], [2.17, 6.96, 27.74], [7.29, 5.5, 27.23], [5.21, 8.32, 27.23], [0.38, 13.88, 38.99], [3.79, 11.1, 38.99], [3.1, 13.88, 38.95], [1.06, 11.1, 38.96], [5.19, 13.88, 37.32], [7.31, 11.1, 37.31], [2.09, 9.71, 36.72], [2.09, 12.49, 36.71], [4.63, 11.1, 36.44], [7.87, 13.88, 36.44], [3.72, 13.88, 34.87], [0.45, 11.1, 34.87], [6.25, 9.71, 34.53], [6.25, 12.49, 34.53], [3.14, 11.1, 33.95], [1.04, 13.88, 33.94], [4.25, 13.88, 32.23], [8.25, 11.1, 32.23], [7.2, 13.88, 32.23], [5.3, 11.1, 32.23], [1.02, 13.86, 30.49], [3.15, 11.12, 30.49], [6.26, 9.71, 29.92], [6.25, 12.49, 29.93], [0.49, 11.09, 29.58], [3.68, 13.89, 29.58], [7.89, 13.84, 27.98], [4.61, 11.14, 27.98], [2.17, 9.69, 27.74], [2.09, 12.49, 27.73], [7.29, 11.14, 27.23], [5.22, 13.83, 27.23], [0.38, 2.77, 38.99], [3.79, 16.66, 38.99], [3.1, 2.77, 38.95], [1.06, 16.66, 38.96], [5.19, 2.77, 37.32], [7.31, 16.66, 37.31], [2.09, 15.26, 36.72], [2.09, 1.38, 36.71], [4.63, 16.65, 36.44], [7.87, 2.77, 36.44], [3.72, 2.77, 34.87], [0.45, 16.65, 34.87], [6.25, 15.27, 34.53], [6.25, 1.38, 34.53], [3.14, 16.65, 33.95], [1.04, 2.77, 33.94], [4.25, 2.77, 32.23], [8.25, 16.65, 32.23], [7.2, 2.77, 32.23], [5.3, 16.65, 32.23], [1.02, 2.78, 30.49], [3.12, 16.65, 30.52], [6.24, 15.27, 29.92], [6.24, 1.38, 29.92], [0.45, 16.65, 29.62], [3.69, 2.76, 29.58], [7.89, 2.81, 27.98], [4.58, 16.65, 28.05], [2.0, 15.29, 27.74], [2.0, 1.36, 27.74], [7.3, 16.65, 27.23], [5.22, 2.81, 27.23]], "largest_force_eV_per_A": 0.025}, "notes_on_the_results": {"warnings": ["The Fermi level has reached r²SCAN's own conduction band, whose carriers hold it back, so the barriers are less sure. The edges are read just behind the relaxed atoms."]}, "run_times": ["structure search with the learned potential PET-MAD and D3 (208 atoms): 410 s on 16 vCPUs (AMD EPYC).", "r²SCAN+rVV10 potentials and edges of a bulk crystal in our DFT code (2 atoms): 4 s on 16 vCPUs (AMD EPYC).", "HSE06 band edges of a bulk crystal in our DFT code (2 atoms): 5 s on 16 vCPUs (AMD EPYC).", "r²SCAN+rVV10 relaxation of a slab in our DFT code, 7 runs (96 to 208 atoms): 61 to 744 s each on 16 vCPUs (AMD EPYC, Intel Xeon).", "r²SCAN+rVV10 single point of a slab in our DFT code, 7 runs (96 to 208 atoms): 40 to 430 s each on 16 vCPUs (AMD EPYC)."]}